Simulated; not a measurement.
{"formula": "Ge3Se2I2", "space_group": "C2/m", "property": "orbital make-up of the electronic states", "method": {"name": "r²SCAN+rVV10, with Löwdin's projections of the states", "program": "our DFT code", "known_error": "In our tests on 61 crystals, our DFT code and VASP agreed within 0.05 eV on a centre and 1 point on a share nine times in ten, but another choice of orbitals often changes a share by 10 to 60% of itself, and typically moves a centre by 0.1 eV, or by 0.3 for an early metal's d and 0.7 for a metal's p."}, "notes": ["Our DFT code projects the states on free atoms' orbitals, made orthogonal by Löwdin's method, and our own script averages over energy, so counts and shares are approximate.", "A shell's centre is the mean energy of the middle 80% of its filled states, over all its element's atoms, and its marks are the means around their 10% and 90% points. Its count includes its share of the bonds, so a formally empty shell has one too.", "Energies are from the valence-band top, and states are counted down to −17 eV. A shell may have gaps between its marks, so its centre is a mean and needn't be a level. Weight in a distant band can pull a mark far out, and the centre too.", "The shares of the highest filled and the lowest empty state are means over any states that are degenerate with them. Those within 0.3 eV can differ, since a flatter band nearby can outweigh that state.", "The rest of the states lies in shells that aren't named, such as most elements' outer s, or in no orbital, as between the atoms.", "These states are calculated without spin–orbit coupling, which would split I 5p and Se 4p."], "caution": "The crystal's structure or ground state is in some doubt; see the notes after the results.", "structure": {"cell": {"a": 13.218, "b": 4.061, "c": 7.563, "beta": 98.97}, "sites": [["Ge", "2a", 0, 0, 0], ["Ge", "4i", 0.2528, 0, 0.7944], ["Se", "4i", 0.3706, 0, 0.096], ["I", "4i", 0.1163, 0, 0.3662]], "relaxed_in": "r²SCAN+rVV10", "starting_structure": "a guess, made by putting other elements into a known structure and scaling its cell"}, "values": {"filled_shells": {"Ge 4s": {"electrons_per_atom": 1.9, "centre_eV": -7.18, "lower_mark_eV": -10.6, "upper_mark_eV": -1.1}, "Ge 4p": {"electrons_per_atom": 1.9, "centre_eV": null, "lower_mark_eV": null, "upper_mark_eV": -1.8}, "Se 4p": {"electrons_per_atom": 4.4, "centre_eV": -3.28, "lower_mark_eV": null, "upper_mark_eV": -1.1}, "I 5p": {"electrons_per_atom": 5.1, "centre_eV": -2.9, "lower_mark_eV": -5.2, "upper_mark_eV": -1.3}}, "shares_within_0.3_eV_of_the_valence_band_top_percent": {"Se 4p": 43, "Ge 4s": 28, "I 5p": 16, "Ge 4p": 10, "the rest": 3}, "shares_within_0.3_eV_of_the_conduction_band_bottom_percent": {"Ge 4p": 77, "I 5p": 3, "Se 4p": 3, "Ge 4s": 2, "the rest": 15}, "shares_of_the_highest_filled_state_percent": {"Se 4p": 48, "Ge 4s": 31, "I 5p": 15, "Ge 4p": 3, "the rest": 3}, "shares_of_the_lowest_empty_state_percent": {"Ge 4p": 80, "Ge 4s": 1, "the rest": 20}}, "ground_state": {"method": "r²SCAN+rVV10", "program": "our DFT code", "energy_above_hull_meV_per_atom": 61, "magnetic_order": "none"}, "notes_on_the_results": {"notes": ["Part of Ge 4p lies far down, among the s bands, which pull its lower mark down to −12.6 eV, and can pull its centre too, which comes out at −4.50 eV, so neither is given as a value.", "Part of Se 4p lies far down, among the s bands, which pull its lower mark down to −7.4 eV, so that isn't given as a value.", "The remaining notes are on the crystal's structure and ground state.", "At its size, the gap in r²SCAN+rVV10 is typically 20 to 40% too narrow, by our tests, and can be under half the real one."]}, "run_times": {"this_property": ["Our DFT code, r²SCAN+rVV10 single point with density of states (7 atoms, 256 k-points, 1,568-point k-mesh for the density of states): 46 s on 16 vCPUs (Intel Xeon)."]}}